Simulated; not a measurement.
{"material": "amorphous Si₇₀Mg₃₀ oxide", "family": "silicate, aluminate and oxynitride glasses", "design": {"Al": 0, "Mg": 30, "Sr": 0, "La": 0, "Y": 0, "Sc": 0, "Ta": 0, "Ti": 0, "nitrogen": 0}, "nominal_atomic_percent": {"Si": 25.93, "Mg": 11.11, "O": 62.96}, "method": "One small cell of this glass, which a learned potential quenched from the melt. r²SCAN in the DFT code relaxed the atoms without spin, in a cell whose volume the potential had set, and HSE06 was run on the result. A gap lies between a cell's highest filled and lowest empty levels at Γ, so tail and defect states count. The formation energy is from the elements' crystals and O₂ and N₂ molecules, with no correction. The quench is many orders of magnitude faster than any real melt's, and the glass has no hydrogen or pores, so a deposited film may be denser or lighter. This composition may crystallise or unmix when it is really melted.", "check_against_measurements": "None of these values has been checked against measurements.", "atoms_in_the_cell": {"Mg": 9, "O": 51, "Si": 21}, "shows_crystalline_order": false, "formation_energy_ev_per_atom": -2.923, "r2scan_gap_ev": 4.41, "hse06_gap_ev": 5.509, "relaxation": {"converged": true, "steps": 11, "energy_change_ev": -0.131, "largest_force_left_ev_per_angstrom": 0.031}, "structure_from_the_learned_potential": {"cubic_cell_side_angstrom": 10.405, "positions_angstrom": {"Mg": [[8.609, 5.32, 4.407], [0.691, 10.041, 4.906], [0.68, 8.076, 10.332], [7.889, 10.265, 1.851], [9.369, 2.018, 5.26], [6.079, 6.503, 4.054], [10.354, 9.241, 7.379], [8.962, 7.036, 1.614], [2.977, 8.048, 5.167]], "O": [[8.202, 3.463, 0.256], [4.527, 9.731, 6.734], [3.056, 9.369, 8.958], [3.198, 0.778, 0.501], [4.496, 5.021, 3.109], [0.058, 0.898, 6.724], [5.312, 7.087, 1.984], [2.141, 5.56, 8.853], [4.012, 2.742, 1.959], [6.891, 1.19, 0.927], [1.398, 2.294, 1.826], [9.665, 8.851, 5.607], [1.89, 9.378, 6.448], [9.893, 0.672, 1.161], [7.555, 2.34, 5.549], [6.771, 4.834, 4.871], [9.742, 5.007, 7.93], [0.166, 1.174, 3.865], [7.485, 8.416, 1.243], [2.631, 3.323, 10.22], [5.224, 2.781, 4.294], [1.125, 3.226, 7.196], [0.695, 1.597, 9.262], [0.319, 7.851, 1.944], [6.883, 5.13, 8.203], [8.527, 1.204, 9.323], [3.136, 7.215, 6.934], [8.32, 7.255, 8.162], [7.96, 7.234, 4.265], [0.569, 7.356, 8.121], [8.576, 5.275, 2.366], [4.943, 7.846, 4.915], [9.757, 6.577, 10.241], [1.968, 9.117, 3.736], [6.234, 6.968, 9.915], [8.292, 9.856, 3.628], [1.234, 5.634, 6.286], [6.297, 2.63, 9.101], [2.758, 6.931, 2.867], [7.035, 9.188, 5.859], [3.425, 5.681, 0.678], [4.961, 9.141, 0.415], [4.538, 4.562, 8.972], [9.163, 2.783, 2.559], [2.651, 1.135, 7.561], [5.45, 3.475, 6.761], [5.826, 7.517, 7.425], [9.78, 4.049, 5.367], [2.403, 8.734, 0.955], [6.533, 3.681, 2.189], [10.226, 9.56, 9.389]], "Si": [[0.211, 4.437, 6.669], [3.475, 9.667, 0.089], [1.911, 6.466, 7.521], [8.248, 8.781, 4.803], [1.788, 8.21, 2.44], [6.787, 6.721, 8.412], [3.951, 6.16, 2.098], [5.591, 8.579, 6.221], [3.066, 9.964, 7.418], [5.808, 3.908, 8.254], [7.412, 2.091, 10.138], [6.033, 7.961, 0.754], [9.638, 6.44, 8.661], [9.932, 0.649, 9.877], [10.405, 1.726, 2.379], [5.093, 3.48, 2.872], [6.338, 3.332, 5.395], [2.803, 2.261, 1.014], [8.118, 3.824, 1.831], [1.12, 1.701, 7.676], [3.179, 4.753, 9.765]]}}, "structure_relaxed_by_dft": {"cubic_cell_side_angstrom": 10.405, "positions_angstrom": {"Mg": [[8.609, 5.307, 4.44], [0.694, 10.003, 4.88], [0.57, 8.126, 10.359], [7.834, 10.284, 1.882], [9.434, 2.039, 5.246], [6.059, 6.431, 4.136], [10.325, 9.269, 7.393], [8.905, 7.068, 1.705], [2.985, 8.067, 5.288]], "O": [[8.231, 3.499, 0.269], [4.501, 9.741, 6.687], [3.066, 9.428, 8.957], [3.193, 0.788, 0.538], [4.56, 5.039, 3.129], [0.09, 0.936, 6.714], [5.322, 7.111, 1.985], [2.09, 5.623, 8.977], [4.018, 2.791, 1.935], [6.918, 1.218, 0.923], [1.405, 2.325, 1.823], [9.66, 8.829, 5.634], [1.876, 9.396, 6.48], [9.877, 0.713, 1.143], [7.595, 2.223, 5.361], [6.792, 4.758, 4.882], [9.733, 5.009, 7.99], [0.201, 1.153, 3.839], [7.461, 8.445, 1.238], [2.645, 3.299, 10.184], [5.221, 2.733, 4.264], [1.16, 3.27, 7.255], [0.72, 1.589, 9.254], [0.29, 7.868, 1.962], [6.808, 5.137, 8.155], [8.529, 1.299, 9.286], [3.127, 7.244, 7.049], [8.289, 7.232, 8.175], [7.951, 7.208, 4.289], [0.531, 7.381, 8.188], [8.575, 5.284, 2.407], [4.918, 7.814, 4.944], [9.687, 6.599, 10.293], [1.985, 8.968, 3.775], [6.199, 6.974, 9.903], [8.388, 9.775, 3.581], [1.232, 5.678, 6.37], [6.255, 2.698, 9.174], [2.719, 6.814, 2.677], [7.018, 9.216, 5.789], [3.707, 5.545, 0.595], [4.948, 9.162, 0.418], [4.396, 4.505, 8.676], [9.183, 2.804, 2.59], [2.68, 1.173, 7.542], [5.561, 3.291, 6.725], [5.835, 7.563, 7.409], [9.781, 4.062, 5.438], [2.358, 8.753, 0.938], [6.559, 3.67, 2.189], [10.156, 9.6, 9.386]], "Si": [[0.221, 4.463, 6.727], [3.454, 9.68, 0.099], [1.892, 6.504, 7.614], [8.263, 8.76, 4.792], [1.789, 8.146, 2.422], [6.75, 6.728, 8.397], [4.02, 6.114, 2.04], [5.592, 8.605, 6.197], [3.069, 10.001, 7.411], [5.788, 3.872, 8.181], [7.416, 2.143, 10.151], [6.019, 7.976, 0.745], [9.598, 6.439, 8.718], [9.912, 0.71, 9.866], [10.404, 1.741, 2.369], [5.118, 3.479, 2.869], [6.392, 3.223, 5.331], [2.803, 2.28, 1.017], [8.141, 3.84, 1.844], [1.148, 1.725, 7.675], [3.21, 4.715, 9.697]]}}, "run_times": ["a learned potential's quench at 7 K/ps in LAMMPS, 4 melts to a run, 4 runs (400 to 402 atoms): 4,829 to 4,918 s each on 4 vCPUs (AMD EPYC).", "a learned potential's quench of 6 small cells in LAMMPS (81 atoms): 267 s on 4 vCPUs (Intel Xeon).", "r²SCAN relaxation, 6 runs (81 atoms): 34 to 247 s each on 16 vCPUs (Intel Xeon).", "r²SCAN single point, 6 runs (81 atoms): 13 to 62 s each on 16 vCPUs (Intel Xeon).", "HSE06 single point, 6 runs (81 atoms): 64 to 153 s each on 16 vCPUs (Intel Xeon)."]}